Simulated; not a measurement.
{"formula": "Rb3NdV2O8", "space_group": "P-3m1", "property": "band gap", "method": {"name": "HSE06, without phonons or spin–orbit coupling", "program": "our DFT code"}, "notes": ["Real 4f levels can lie within the gap, and absorb light below it.", "The remaining notes are on the crystal's structure and ground state.", "Nd is calculated as trivalent, with its 4f electrons held in the core, so their moment and levels are left out. Its PAW file is pslibrary's, regenerated with an added f projector that was set by agreement with VASP."], "values": {"band_gap_eV": 4.97, "gap_type": "indirect", "valence_top_at": "M", "conduction_bottom_at": "Γ", "least_direct_gap_eV": 5.06, "least_direct_gap_at": "Γ"}, "structure": {"cell": {"a": 6.107, "c": 7.909}, "sites": [["Rb", "1a", 0, 0, 0], ["Rb", "2d", "1/3", "2/3", 0.3041], ["Nd", "1b", 0, 0, 0.5], ["V", "2d", "1/3", "2/3", 0.7529], ["O", "2d", "1/3", "2/3", 0.9612], ["O", "6i", 0.179, 0.821, 0.6775]], "relaxed_in": "r²SCAN", "starting_structure": "a guess, made by putting other elements into another crystal's structure, and relaxing or resizing it with learned potentials"}, "ground_state": {"method": "r²SCAN", "program": "our DFT code", "energy_above_hull_meV_per_atom": 0, "band_gap_eV": 3.81, "magnetic_order_without_4f_moments": "none"}, "notes_on_the_results": {"on_the_method": {"known_error": "In our tests on 35 oxides of early transition metals to which it gave over 4 eV, HSE06's gap was always wider than the measured one, mostly an edge of absorption, by 1.0 eV on average."}}, "run_times": {"this_property": ["Our DFT code, HSE06 single point with band energies (14 atoms, 18 k-points, bands at 2 k-points): 37 s on 16 vCPUs (Intel Xeon)."]}}